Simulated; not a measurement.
{"material": "P6₃/mmc Zr(0001) on I-42m Cu₂WS₄(001)", "family": "metals on semiconductors and insulators", "design": {"substrate": "Cu2WS4", "film": "Zr", "fit": 1}, "method": "One abrupt interface between two stoichiometric slabs in vacuum, at 0 K, with the film strained to the substrate. Indices are on the axes of each space group's standard setting. Each crystal was relaxed beforehand in r²SCAN+rVV10 in VASP. The learned potential PET-MAD ranked its faces and endings, and with D3 chose the arrangement, and but for magnetic metals and some other magnets set the film's thinning and inner displacements and each slab's far face, which DFT holds as they are. r²SCAN+rVV10 in our DFT code (PAW, 480 eV, dipole correction) relaxed up to 6 Å on each side of the interface, and the same atoms of each slab alone, for up to three pairs of endings. The values are those of the pair with the highest work of separation less the cost of its two cuts, which is the potential's less what the bare slabs gain in DFT. Band edges are those of the unstrained bulk crystals in HSE06, plus any spin–orbit shift from r²SCAN in VASP, lined up by the atoms' potentials in each slab's middle, and followed to the interface along any field there.", "check_against_measurements": {"summary": "The barriers were compared with published measurements on 249 pairs, whatever face was measured and with a pair's two barriers related by its measured gap, and were 0.45 eV off for electrons and 0.53 for holes (root mean square), with the largest misses on wide gaps. Their differences between two substrates under one metal beat predicting none, though for electrons only narrowly without the gaps of over 5 eV, but those between two metals on one substrate didn't: they were 0.44 eV off against 0.38, though 70% of those measured at 0.2 eV or more had the right sign. The works were compared with those of 62 pairs, mostly from liquid drops on ceramics or glass and then raised by 28% (the median by which the solid metals' calculated surface energies exceed their liquids' measured surface tensions), and were 0.76 J/m² too high on average, most of all on nitrides, SiC and diamond, and their differences were worse than predicting none (1.04 against 0.54 J/m²). The dipole is unchecked. Where two metals' barriers were calculated to differ by 0.65 eV or more, the measured difference was typically a third of that, so a ranking of metals is the calculation's, and may not hold in real contacts. The 25 electron barriers that were calculated at 0.6 eV or less, with 1.5 eV or more for holes, were 0.5 eV too low on average. About a fifth of the library was added after this comparison: most of its magnets, ordered alloys and semimetals, every crystal of over 24 atoms, and those with Pr, Nd or a noble gas. Eleven electron barriers with those metals, seven of them Cr's, were then 0.77 eV off, or 0.43 without Cr on BN, which was 2.2 eV too low. Three more were stopped unfinished.", "properties": {"electron barrier": {"bar": "missed, with an error in a change of substrate of 0.63 eV, against a bar of 0.40 and 1.31 for predicting no change", "least_change_taken_as_resolved": "0.65 eV"}, "hole barrier": {"bar": "missed, with an error in a change of substrate of 0.80 eV, against a bar of 0.40 and 1.71 for predicting no change", "least_change_taken_as_resolved": "0.8 eV"}}, "failed": {"a barrier's change between two metals on one substrate": "an error of 0.44 eV, against a bar of 0.40 and 0.38 for predicting no change", "work of separation": "an error in a change of 1.04 J/m², against a bar of 0.45 and 0.54 for predicting no change"}}, "known_limit": "Against measurements of liquid metals on crystals with a gap, this method's works of separation did worse than predicting no change. They are those of ideal, clean faces, and can be many times the measured ones, above all on diamond, SiC and nitrides. Our DFT code often warns that a k-mesh, which is shifted off Γ, lacks the crystal's symmetry. For 107 bulk crystals with that warning, the HSE06 gaps were within 0.1 eV of VASP's. Its effect on the slabs is untested.", "warnings": ["Nothing tests how far the two crystals would react in time, or whether this interface could be grown. Other faces, endings or oxygen contents can give very different values."], "substrate": {"formula": "Cu2WS4", "space_group": "I-42m", "lattice_lengths_A": [5.397, 5.397, 10.104], "face": "(001)", "cells_in_the_ending": 1, "outer_planes_before_relaxing": "S₂, Cu₂W at 1.3 Å, S₂ at 2.6 Å", "on_the_relaxed_bare_face": "each element's outermost atom lies at a depth of 0.0 Å for S, 1.3 Å for W and 1.3 Å for Cu", "hse06_gap_eV": 2.3, "r2scan_rvv10_gap_without_spin_orbit_coupling_eV": 1.61, "spin_orbit_coupling_included": true, "bare_ionisation_energy_eV": 6.32, "bare_electron_affinity_eV": 4.02}, "film": {"formula": "Zr", "space_group": "P6_3/mmc", "lattice_lengths_A": [3.236, 3.236, 5.14], "face": "(0001)", "cells_in_the_ending": 1, "outer_planes_before_relaxing": "Zr, Zr at 2.6 Å", "note": "The lattice lengths are the unstrained crystal's, and the bare levels the strained film's.", "bare_work_function_eV": 4.42}, "fit": "10 cells of Zr(0001) on 3 of Cu₂WS₄(001), with [1-100] along [100], in 87.4 Å² and 134 atoms; the film is strained by +0.1% and −3.7% in the plane and +1.1% along its normal", "values": {"electron_barrier_eV": 0.82, "hole_barrier_eV": 1.48, "work_of_separation_J_per_m2": 2.2, "shortest_distance_across_A": 2.5, "interface_dipole_eV": -0.42}, "standard_errors": {}, "definitions": {"electron_barrier_eV": "The substrate's conduction edge less the Fermi level.", "hole_barrier_eV": "The Fermi level less the substrate's valence edge.", "work_of_separation_J_per_m2": "The energy to part the interface into two relaxed slabs, with the film still strained.", "shortest_distance_across_A": "The shortest distance between an atom of the substrate and one of the film.", "interface_dipole_eV": "How far joining raises the film's levels against the substrate's, from where a common vacuum level puts them."}, "search": ["the learned potential PET-MAD, with D3's dispersion, relaxed 32 placings, and has a work of separation of 2.52 J/m² for this one", "Cu₂WS₄ ends, before relaxing and in one cell of its face, in S₂, Cu₂W at 1.3 Å, S₂ at 2.6 Å", "Zr ends, before relaxing and in one cell of its face, in Zr, Zr at 2.6 Å"], "other_endings": [], "bonding": "shortest distance across 2.50 Å (Zr–S, the film's atom first); contacts within 1.17 times their covalent radii and 0.7 Å of both atoms' shortest: Zr–S 20.6 per nm² at 2.50–3.12 Å, Zr–Cu 2.3 per nm² at 2.97–3.20 Å, Zr–W 4.6 per nm² at 3.09–3.25 Å", "structure": {"cell_A": [[5.397, 0.0, 0.0], [0.0, 16.192, 0.0], [0.0, 0.0, 43.2]], "symbols": "S S Cu Cu W S S S S Cu Cu W S S S S Cu Cu W S S S S Cu Cu W S S S S Cu Cu W S S S S Cu Cu W S S S S Cu Cu W S S S S Cu Cu W S S S S Cu Cu W S S S S Cu Cu W S S S S Cu Cu W S S S S Cu Cu W S S Zr Zr Zr Zr Zr Zr Zr Zr Zr Zr Zr Zr Zr Zr Zr Zr Zr Zr Zr Zr Zr Zr Zr Zr Zr Zr Zr Zr Zr Zr Zr Zr Zr Zr Zr Zr Zr Zr Zr Zr Zr Zr Zr Zr Zr Zr Zr Zr Zr Zr", "substrate_atoms": 84, "positions_from_the_learned_potential_A": [[3.99, 3.99, 6.65], [1.41, 1.41, 6.65], [0.0, 2.69, 7.96], [2.7, 0.0, 7.95], [2.7, 2.7, 7.94], [1.41, 3.98, 9.24], [3.98, 1.41, 9.24], [1.29, 1.29, 11.77], [4.11, 4.11, 11.77], [2.7, 0.0, 13.06], [0.0, 2.7, 13.06], [0.0, 0.0, 13.06], [4.11, 1.29, 14.35], [1.29, 4.11, 14.35], [3.99, 3.99, 16.82], [1.41, 1.41, 16.82], [0.0, 2.7, 18.11], [2.7, 0.0, 18.11], [2.7, 2.7, 18.11], [1.41, 3.99, 19.4], [3.99, 1.41, 19.4], [1.14, 1.17, 21.75], [4.17, 4.25, 21.92], [2.56, 16.18, 23.05], [5.34, 2.68, 22.92], [5.24, 16.17, 23.13], [4.01, 1.48, 24.39], [1.55, 3.65, 24.31], [3.99, 9.38, 6.65], [1.41, 6.81, 6.65], [0.0, 8.09, 7.96], [2.7, 5.4, 7.95], [2.7, 8.1, 7.94], [1.41, 9.38, 9.24], [3.98, 6.81, 9.24], [1.29, 6.69, 11.77], [4.11, 9.51, 11.77], [2.7, 5.4, 13.06], [0.0, 8.1, 13.06], [0.0, 5.4, 13.06], [4.11, 6.69, 14.35], [1.29, 9.51, 14.35], [3.99, 9.38, 16.82], [1.41, 6.81, 16.82], [0.0, 8.1, 18.11], [2.7, 5.4, 18.11], [2.7, 8.1, 18.11], [1.41, 9.38, 19.4], [3.99, 6.81, 19.4], [1.2, 6.62, 22.07], [4.28, 9.5, 21.77], [2.67, 5.33, 23.12], [0.01, 8.12, 23.23], [5.37, 5.36, 23.52], [3.79, 6.94, 24.42], [1.57, 9.58, 24.4], [3.99, 14.78, 6.65], [1.41, 12.2, 6.65], [0.0, 13.49, 7.96], [2.7, 10.8, 7.95], [2.7, 13.49, 7.94], [1.41, 14.78, 9.24], [3.98, 12.2, 9.24], [1.29, 12.08, 11.77], [4.11, 14.9, 11.77], [2.7, 10.79, 13.06], [0.0, 13.49, 13.06], [0.0, 10.79, 13.06], [4.11, 12.08, 14.35], [1.29, 14.9, 14.35], [3.99, 14.78, 16.82], [1.41, 12.21, 16.82], [0.0, 13.49, 18.11], [2.7, 10.79, 18.11], [2.7, 13.49, 18.11], [1.41, 14.78, 19.4], [3.99, 12.21, 19.4], [1.36, 12.2, 21.75], [3.95, 14.83, 21.88], [2.83, 10.88, 22.8], [5.37, 13.48, 23.0], [0.16, 10.81, 23.05], [4.13, 11.93, 24.48], [1.18, 14.84, 24.47], [2.62, 8.38, 36.55], [3.41, 6.76, 34.1], [2.58, 8.38, 31.47], [3.36, 6.72, 28.86], [2.61, 8.33, 26.28], [2.62, 11.62, 36.55], [3.41, 10.0, 34.1], [2.58, 11.62, 31.47], [3.39, 9.95, 28.87], [2.44, 11.53, 26.33], [5.32, 10.0, 36.55], [0.71, 8.38, 34.1], [5.27, 10.0, 31.47], [0.69, 8.43, 28.84], [5.18, 10.12, 26.17], [2.62, 14.86, 36.55], [3.41, 13.24, 34.1], [2.58, 14.86, 31.47], [3.41, 13.18, 28.86], [2.72, 14.9, 26.44], [5.32, 13.24, 36.55], [0.71, 11.62, 34.1], [5.27, 13.24, 31.47], [0.66, 11.6, 28.87], [5.34, 13.3, 26.24], [2.62, 1.91, 36.55], [3.41, 0.28, 34.1], [2.58, 1.91, 31.47], [3.42, 0.33, 28.88], [2.47, 2.02, 26.31], [5.32, 0.29, 36.55], [0.71, 14.86, 34.1], [5.27, 0.29, 31.47], [0.69, 14.84, 28.86], [5.36, 0.25, 26.2], [2.62, 5.15, 36.55], [3.41, 3.52, 34.1], [2.58, 5.14, 31.47], [3.41, 3.57, 28.84], [2.58, 5.2, 26.09], [5.32, 3.53, 36.55], [0.71, 1.9, 34.1], [5.27, 3.53, 31.47], [0.67, 1.89, 28.86], [5.19, 3.52, 26.21], [5.32, 6.77, 36.55], [0.71, 5.14, 34.1], [5.27, 6.76, 31.47], [0.76, 5.04, 28.85], [5.34, 6.68, 26.44]], "relaxed_positions_A": [[3.99, 3.99, 6.65], [1.41, 1.41, 6.65], [0.0, 2.69, 7.96], [2.7, 0.0, 7.95], [2.7, 2.7, 7.94], [1.41, 3.98, 9.24], [3.98, 1.41, 9.24], [1.29, 1.29, 11.77], [4.11, 4.11, 11.77], [2.7, 0.0, 13.06], [0.0, 2.7, 13.06], [0.0, 0.0, 13.06], [4.11, 1.29, 14.35], [1.29, 4.11, 14.35], [3.99, 3.99, 16.82], [1.41, 1.41, 16.82], [0.0, 2.7, 18.11], [2.7, 0.0, 18.11], [2.7, 2.7, 18.11], [1.41, 3.99, 19.4], [3.99, 1.41, 19.4], [1.2, 1.21, 21.71], [4.16, 4.28, 21.96], [2.6, 16.18, 22.99], [5.37, 2.69, 22.88], [5.29, 16.18, 23.08], [4.0, 1.45, 24.32], [1.49, 3.63, 24.39], [3.99, 9.38, 6.65], [1.41, 6.81, 6.65], [0.0, 8.09, 7.96], [2.7, 5.4, 7.95], [2.7, 8.1, 7.94], [1.41, 9.38, 9.24], [3.98, 6.81, 9.24], [1.29, 6.69, 11.77], [4.11, 9.51, 11.77], [2.7, 5.4, 13.06], [0.0, 8.1, 13.06], [0.0, 5.4, 13.06], [4.11, 6.69, 14.35], [1.29, 9.51, 14.35], [3.99, 9.38, 16.82], [1.41, 6.81, 16.82], [0.0, 8.1, 18.11], [2.7, 5.4, 18.11], [2.7, 8.1, 18.11], [1.41, 9.38, 19.4], [3.99, 6.81, 19.4], [1.21, 6.61, 22.17], [4.31, 9.47, 21.8], [2.65, 5.28, 23.23], [0.02, 8.1, 23.33], [5.36, 5.35, 23.67], [3.8, 6.96, 24.49], [1.62, 9.55, 24.39], [3.99, 14.78, 6.65], [1.41, 12.2, 6.65], [0.0, 13.49, 7.96], [2.7, 10.8, 7.95], [2.7, 13.49, 7.94], [1.41, 14.78, 9.24], [3.98, 12.2, 9.24], [1.29, 12.08, 11.77], [4.11, 14.9, 11.77], [2.7, 10.79, 13.06], [0.0, 13.49, 13.06], [0.0, 10.79, 13.06], [4.11, 12.08, 14.35], [1.29, 14.9, 14.35], [3.99, 14.78, 16.82], [1.41, 12.21, 16.82], [0.0, 13.49, 18.11], [2.7, 10.79, 18.11], [2.7, 13.49, 18.11], [1.41, 14.78, 19.4], [3.99, 12.21, 19.4], [1.35, 12.24, 21.81], [3.98, 14.79, 21.87], [2.83, 10.86, 22.71], [5.35, 13.48, 23.11], [0.14, 10.81, 23.13], [4.05, 11.94, 24.49], [1.19, 14.89, 24.52], [2.59, 8.34, 36.61], [3.37, 6.72, 34.16], [2.54, 8.34, 31.53], [3.27, 6.73, 28.93], [2.6, 8.34, 26.34], [2.59, 11.58, 36.61], [3.37, 9.96, 34.16], [2.54, 11.58, 31.53], [3.37, 9.94, 28.92], [2.45, 11.53, 26.4], [5.28, 9.96, 36.61], [0.68, 8.34, 34.16], [5.24, 9.96, 31.53], [0.67, 8.48, 28.87], [5.18, 10.11, 26.11], [2.59, 14.82, 36.61], [3.37, 13.2, 34.16], [2.54, 14.82, 31.53], [3.36, 13.13, 29.0], [2.59, 14.8, 26.64], [5.28, 13.2, 36.61], [0.68, 11.58, 34.16], [5.24, 13.2, 31.53], [0.62, 11.6, 28.88], [5.25, 13.31, 26.3], [2.59, 1.87, 36.61], [3.37, 0.24, 34.16], [2.54, 1.87, 31.53], [3.36, 0.4, 28.91], [2.46, 1.98, 26.26], [5.28, 0.25, 36.61], [0.68, 14.82, 34.16], [5.24, 0.25, 31.53], [0.55, 14.84, 28.96], [5.25, 0.25, 26.18], [2.59, 5.11, 36.61], [3.37, 3.48, 34.16], [2.54, 5.1, 31.53], [3.33, 3.55, 28.83], [2.53, 5.22, 26.2], [5.28, 3.49, 36.61], [0.68, 1.86, 34.16], [5.24, 3.48, 31.53], [0.65, 1.84, 28.88], [5.19, 3.51, 26.35], [5.28, 6.72, 36.61], [0.68, 5.1, 34.16], [5.24, 6.72, 31.53], [0.7, 5.03, 28.96], [5.31, 6.7, 26.55]], "largest_force_eV_per_A": 0.014}, "run_times": ["structure search with the learned potential PET-MAD and D3 (134 atoms): 144 s on 16 vCPUs (AMD EPYC).", "r²SCAN+rVV10 potentials and edges of a bulk crystal in our DFT code (7 atoms): 9 s on 16 vCPUs (AMD EPYC).", "HSE06 band edges of a bulk crystal in our DFT code (7 atoms): 12 s on 16 vCPUs (AMD EPYC).", "r²SCAN+rVV10 relaxation of a slab in our DFT code, 3 runs (50 to 134 atoms): 59 to 1,646 s each on 16 vCPUs (Intel Xeon).", "r²SCAN+rVV10 single point of a slab in our DFT code, 3 runs (50 to 134 atoms): 38 to 266 s each on 16 vCPUs (Intel Xeon)."]}